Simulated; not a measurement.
{"material": "Pnma TiSi(210) on Pnma Mg₂SiO₄(010)", "family": "metals on semiconductors and insulators", "design": {"substrate": "Mg2SiO4", "film": "TiSi", "fit": 1}, "method": "One abrupt interface between two stoichiometric slabs in vacuum, at 0 K, with the film strained to the substrate. Indices are on the axes of each space group's standard setting. Each crystal was relaxed beforehand in r²SCAN+rVV10 in VASP. The learned potential PET-MAD ranked its faces and endings, and with D3 chose the arrangement, and but for magnetic metals and some other magnets set the film's thinning and inner displacements and each slab's far face, which DFT holds as they are. r²SCAN+rVV10 in our DFT code (PAW, 480 eV, dipole correction) relaxed up to 6 Å on each side of the interface, and the same atoms of each slab alone, for up to three pairs of endings. The values are those of the pair with the highest work of separation less the cost of its two cuts, which is the potential's less what the bare slabs gain in DFT. Band edges are those of the unstrained bulk crystals in HSE06, plus any spin–orbit shift from r²SCAN in VASP, lined up by the atoms' potentials in each slab's middle, and followed to the interface along any field there.", "check_against_measurements": {"summary": "The barriers were compared with published measurements on 249 pairs, whatever face was measured and with a pair's two barriers related by its measured gap, and were 0.45 eV off for electrons and 0.53 for holes (root mean square), with the largest misses on wide gaps. Their differences between two substrates under one metal beat predicting none, though for electrons only narrowly without the gaps of over 5 eV, but those between two metals on one substrate didn't: they were 0.44 eV off against 0.38, though 70% of those measured at 0.2 eV or more had the right sign. The works were compared with those of 62 pairs, mostly from liquid drops on ceramics or glass and then raised by 28% (the median by which the solid metals' calculated surface energies exceed their liquids' measured surface tensions), and were 0.76 J/m² too high on average, most of all on nitrides, SiC and diamond, and their differences were worse than predicting none (1.04 against 0.54 J/m²). The dipole is unchecked. Where two metals' barriers were calculated to differ by 0.65 eV or more, the measured difference was typically a third of that, so a ranking of metals is the calculation's, and may not hold in real contacts. The 25 electron barriers that were calculated at 0.6 eV or less, with 1.5 eV or more for holes, were 0.5 eV too low on average. About a fifth of the library was added after this comparison: most of its magnets, ordered alloys and semimetals, every crystal of over 24 atoms, and those with Pr, Nd or a noble gas. Eleven electron barriers with those metals, seven of them Cr's, were then 0.77 eV off, or 0.43 without Cr on BN, which was 2.2 eV too low. Three more were stopped unfinished.", "properties": {"electron barrier": {"bar": "missed, with an error in a change of substrate of 0.63 eV, against a bar of 0.40 and 1.31 for predicting no change", "least_change_taken_as_resolved": "0.65 eV"}, "hole barrier": {"bar": "missed, with an error in a change of substrate of 0.80 eV, against a bar of 0.40 and 1.71 for predicting no change", "least_change_taken_as_resolved": "0.8 eV"}}, "failed": {"a barrier's change between two metals on one substrate": "an error of 0.44 eV, against a bar of 0.40 and 0.38 for predicting no change", "work of separation": "an error in a change of 1.04 J/m², against a bar of 0.45 and 0.54 for predicting no change"}}, "known_limit": "Against measurements of liquid metals on crystals with a gap, this method's works of separation did worse than predicting no change. They are those of ideal, clean faces, and can be many times the measured ones, above all on diamond, SiC and nitrides.", "warnings": ["Only those faces of Mg₂SiO₄ that have small cells were tried, so it may have one of lower energy.", "Nothing tests how far the two crystals would react in time, or whether this interface could be grown. Other faces, endings or oxygen contents can give very different values."], "caution": "Some of these results are doubtful; see the notes after them.", "substrate": {"formula": "Mg2SiO4", "space_group": "Pnma", "lattice_lengths_A": [10.116, 5.941, 4.739], "face": "(010)", "cells_in_the_ending": 1, "outer_planes_before_relaxing": "MgO₂, Mg₂Si₂O₄ at 1.5 Å, Mg₂O₂ at 2.9 Å (the cut goes through a plane of Mg₂O₄, and leaves it partly filled, with MgO₂)", "on_the_relaxed_bare_face": "each element's outermost atom lies at a depth of 0.0 Å for O, 0.2 Å for Mg and 1.3 Å for Si", "hse06_gap_eV": 6.78, "r2scan_rvv10_gap_without_spin_orbit_coupling_eV": 5.67, "spin_orbit_coupling_included": false, "bare_ionisation_energy_eV": 7.76, "bare_electron_affinity_eV": 0.98}, "film": {"formula": "TiSi", "space_group": "Pnma", "lattice_lengths_A": [6.5, 3.627, 4.988], "face": "(210)", "cells_in_the_ending": 1, "outer_planes_before_relaxing": "Ti₂Si₂, Ti₂Si₂ at 0.7 Å, Ti₂Si₂ at 2.5 Å", "on_the_relaxed_bare_face": "each element's outermost atom lies at a depth of 0.0 Å for Si and 0.4 Å for Ti", "note": "The lattice lengths are the unstrained crystal's, and the bare levels the strained film's.", "bare_work_function_eV": 4.51}, "fit": "2 cells of TiSi(210) on 2 of Mg₂SiO₄(010), with [1-20] along [001], in 95.9 Å² and 276 atoms; the film is strained by +1.4% and −2.7% in the plane and +0.2% along its normal", "values": {"electron_barrier_eV": 2.41, "hole_barrier_eV": 4.37, "work_of_separation_J_per_m2": 1.39, "shortest_distance_across_A": 1.93, "interface_dipole_eV": 1.12}, "standard_errors": {}, "definitions": {"electron_barrier_eV": "The substrate's conduction edge less the Fermi level.", "hole_barrier_eV": "The Fermi level less the substrate's valence edge.", "work_of_separation_J_per_m2": "The energy to part the interface into two relaxed slabs, with the film still strained.", "shortest_distance_across_A": "The shortest distance between an atom of the substrate and one of the film.", "interface_dipole_eV": "How far joining raises the film's levels against the substrate's, from where a common vacuum level puts them."}, "search": ["the learned potential PET-MAD, with D3's dispersion, relaxed 32 placings, and has a work of separation of 1.56 J/m² for this one", "Mg₂SiO₄ ends, before relaxing and in one cell of its face, in MgO₂, Mg₂Si₂O₄ at 1.5 Å, Mg₂O₂ at 2.9 Å (the cut goes through a plane of Mg₂O₄, and leaves it partly filled, with MgO₂)", "TiSi ends, before relaxing and in one cell of its face, in Ti₂Si₂, Ti₂Si₂ at 0.7 Å, Ti₂Si₂ at 2.5 Å"], "other_endings": [], "bonding": "shortest distance across 1.93 Å (Ti–O, the film's atom first); contacts within 1.17 times their covalent radii and 0.7 Å of both atoms' shortest: Ti–O 4.2 per nm² at 1.93–2.20 Å, Si–Mg 4.2 per nm² at 2.57–2.91 Å, Ti–Mg 2.1 per nm² at 3.00–3.20 Å", "structure": {"cell_A": [[9.479, 0.0, 0.0], [0.0, 10.116, 0.0], [0.0, 0.0, 46.08]], "symbols": "Mg O O Mg Mg Si Si O O O O O O Mg Mg O O Mg Mg Si Si O O O O O O Mg Mg O O Mg Mg Si Si O O O O O O Mg Mg O O Mg Mg Si Si O O O O O O Mg Mg O O Mg Mg Si Si O O O O O O Mg Mg O O Mg Mg Si Si O O O O O O Mg Mg O O Mg Mg Si Si O O O O O O Mg Mg O O Mg Mg Si Si O O O O O O Mg Mg O O Mg Mg Si Si O O O O O O Mg Mg O O Mg Mg Si Si O O O O O O Mg Mg O O Mg Mg Si Si O O O O O O Mg Mg O O Mg Mg Si Si O O O O O O Mg Mg O O Mg Mg Si Si O O O O O O Mg Mg O O Mg Mg Si Si O O O O O O Mg Si Si Ti Ti Ti Ti Si Si Si Si Ti Ti Ti Ti Si Si Si Si Ti Ti Ti Ti Si Si Si Si Ti Ti Ti Ti Si Si Si Si Ti Ti Ti Ti Si Si Si Si Ti Ti Ti Ti Si Si Si Si Ti Ti Ti Ti Si Si Si Si Ti Ti Ti Ti Si Si Si Si Ti Ti Ti Ti Si Si Si Si Ti Ti Ti Ti Si Si", "substrate_atoms": 196, "positions_from_the_learned_potential_A": [[2.09, 5.65, 6.71], [1.82, 7.7, 6.87], [1.06, 3.77, 6.57], [4.85, 7.46, 8.29], [2.24, 2.26, 7.96], [2.21, 9.01, 7.83], [0.25, 4.17, 7.89], [0.85, 5.67, 8.2], [1.59, 0.41, 7.67], [3.81, 9.07, 7.95], [3.36, 4.26, 7.83], [0.95, 3.33, 9.14], [1.42, 8.57, 9.26], [0.12, 0.09, 9.21], [2.31, 5.0, 9.49], [3.62, 6.71, 9.67], [3.43, 1.7, 9.57], [0.03, 2.77, 10.91], [2.36, 7.91, 10.9], [2.75, 0.95, 10.87], [4.37, 5.99, 10.93], [3.67, 4.49, 10.91], [3.48, 9.59, 10.89], [1.13, 0.96, 10.86], [1.24, 5.96, 10.94], [3.43, 1.65, 12.21], [3.68, 6.71, 12.21], [2.37, 5.06, 12.39], [0.0, 0.0, 12.39], [1.31, 8.46, 12.58], [1.06, 3.4, 12.58], [4.7, 7.32, 13.88], [2.41, 2.26, 13.88], [2.02, 9.16, 13.88], [0.35, 4.11, 13.88], [1.05, 5.61, 13.88], [1.32, 0.55, 13.88], [3.64, 9.19, 13.88], [3.47, 4.13, 13.88], [1.06, 3.4, 15.18], [1.31, 8.46, 15.18], [0.0, 0.0, 15.36], [2.37, 5.06, 15.36], [3.68, 6.71, 15.55], [3.43, 1.65, 15.55], [0.04, 2.8, 16.85], [2.33, 7.85, 16.85], [2.72, 0.95, 16.85], [4.39, 6.01, 16.85], [3.69, 4.51, 16.85], [3.42, 9.57, 16.85], [1.1, 0.93, 16.85], [1.27, 5.98, 16.85], [3.43, 1.65, 18.15], [3.68, 6.71, 18.15], [2.37, 5.06, 18.34], [0.0, 0.0, 18.34], [1.31, 8.46, 18.52], [1.06, 3.4, 18.52], [4.7, 7.32, 19.82], [2.41, 2.26, 19.82], [2.02, 9.16, 19.82], [0.35, 4.11, 19.82], [1.05, 5.61, 19.82], [1.32, 0.55, 19.82], [3.64, 9.19, 19.82], [3.47, 4.13, 19.82], [1.06, 3.4, 21.12], [1.31, 8.46, 21.12], [0.0, 0.0, 21.31], [2.37, 5.06, 21.31], [3.68, 6.71, 21.49], [3.43, 1.65, 21.49], [0.03, 2.78, 22.75], [2.31, 7.89, 22.82], [2.73, 0.94, 22.79], [4.38, 6.0, 22.78], [3.68, 4.5, 22.78], [3.44, 9.57, 22.81], [1.12, 0.93, 22.82], [1.26, 5.98, 22.8], [3.46, 1.68, 24.07], [3.67, 6.67, 24.09], [2.34, 5.06, 24.26], [0.01, 0.02, 24.44], [1.28, 8.46, 24.47], [1.04, 3.41, 24.4], [4.79, 7.43, 25.6], [2.3, 2.21, 25.58], [2.05, 9.07, 25.83], [0.31, 4.02, 25.74], [0.97, 5.53, 25.81], [1.47, 0.47, 25.85], [3.64, 9.04, 25.72], [3.44, 4.13, 25.76], [1.07, 3.19, 26.93], [1.44, 8.05, 26.97], [2.3, 4.97, 27.21], [6.82, 5.65, 6.71], [6.56, 7.7, 6.87], [5.8, 3.77, 6.57], [0.11, 7.46, 8.29], [6.98, 2.26, 7.96], [6.95, 9.01, 7.83], [4.99, 4.17, 7.89], [5.59, 5.67, 8.2], [6.33, 0.41, 7.67], [8.55, 9.07, 7.95], [8.1, 4.26, 7.83], [5.69, 3.33, 9.14], [6.16, 8.57, 9.26], [4.86, 0.09, 9.21], [7.05, 5.0, 9.49], [8.36, 6.71, 9.67], [8.16, 1.7, 9.57], [4.77, 2.77, 10.91], [7.1, 7.91, 10.9], [7.49, 0.95, 10.87], [9.11, 5.99, 10.93], [8.41, 4.49, 10.91], [8.22, 9.59, 10.89], [5.87, 0.96, 10.86], [5.98, 5.96, 10.94], [8.17, 1.65, 12.21], [8.42, 6.71, 12.21], [7.11, 5.06, 12.39], [4.74, 0.0, 12.39], [6.05, 8.46, 12.58], [5.8, 3.4, 12.58], [9.44, 7.32, 13.88], [7.15, 2.26, 13.88], [6.76, 9.16, 13.88], [5.09, 4.11, 13.88], [5.79, 5.61, 13.88], [6.06, 0.55, 13.88], [8.38, 9.19, 13.88], [8.21, 4.13, 13.88], [5.8, 3.4, 15.18], [6.05, 8.46, 15.18], [4.74, 0.0, 15.36], [7.11, 5.06, 15.36], [8.42, 6.71, 15.55], [8.17, 1.65, 15.55], [4.78, 2.8, 16.85], [7.07, 7.85, 16.85], [7.46, 0.95, 16.85], [9.13, 6.01, 16.85], [8.43, 4.51, 16.85], [8.16, 9.57, 16.85], [5.84, 0.93, 16.85], [6.01, 5.98, 16.85], [8.17, 1.65, 18.15], [8.42, 6.71, 18.15], [7.11, 5.06, 18.34], [4.74, 0.0, 18.34], [6.05, 8.46, 18.52], [5.8, 3.4, 18.52], [9.44, 7.32, 19.82], [7.15, 2.26, 19.82], [6.76, 9.16, 19.82], [5.09, 4.11, 19.82], [5.79, 5.61, 19.82], [6.06, 0.55, 19.82], [8.38, 9.19, 19.82], [8.21, 4.13, 19.82], [5.8, 3.4, 21.12], [6.05, 8.46, 21.12], [4.74, 0.0, 21.31], [7.11, 5.06, 21.31], [8.42, 6.71, 21.49], [8.17, 1.65, 21.49], [4.78, 2.79, 22.77], [7.07, 7.9, 22.81], [7.47, 0.95, 22.81], [9.12, 6.0, 22.78], [8.42, 4.5, 22.78], [8.18, 9.59, 22.82], [5.85, 0.95, 22.81], [6.0, 5.99, 22.79], [8.19, 1.7, 24.08], [8.4, 6.67, 24.09], [7.09, 5.07, 24.24], [4.73, 0.04, 24.42], [6.07, 8.52, 24.47], [5.76, 3.48, 24.46], [9.48, 7.37, 25.65], [7.05, 2.3, 25.65], [6.8, 9.21, 25.81], [5.06, 4.16, 25.78], [5.75, 5.66, 25.81], [6.19, 0.59, 25.76], [8.39, 9.08, 25.76], [8.18, 4.1, 25.76], [5.83, 3.44, 27.01], [6.08, 8.35, 27.0], [7.16, 5.13, 27.19], [5.59, 0.88, 39.51], [0.85, 9.96, 39.51], [7.87, 9.82, 39.04], [3.13, 1.02, 39.04], [5.1, 3.51, 38.65], [0.36, 2.27, 38.65], [7.32, 2.29, 38.81], [2.58, 3.49, 38.8], [8.19, 0.96, 36.92], [3.45, 9.88, 36.92], [0.95, 9.87, 36.83], [5.69, 0.97, 36.83], [7.64, 3.53, 36.33], [2.9, 2.24, 36.33], [0.41, 2.39, 36.14], [5.15, 3.39, 36.14], [1.29, 0.9, 34.52], [6.03, 9.94, 34.53], [3.53, 9.84, 34.37], [8.27, 0.98, 34.37], [0.76, 3.52, 33.9], [5.49, 2.27, 33.9], [2.99, 2.35, 33.78], [7.73, 3.42, 33.76], [3.88, 0.9, 32.15], [8.62, 9.93, 32.1], [6.13, 9.85, 31.95], [1.39, 0.98, 31.95], [3.32, 3.54, 31.54], [8.06, 2.24, 31.47], [5.57, 2.31, 31.33], [0.82, 3.42, 31.34], [6.44, 0.87, 29.5], [1.71, 10.02, 29.49], [8.68, 9.82, 29.58], [3.94, 0.99, 29.67], [5.9, 3.46, 29.1], [1.15, 2.41, 28.96], [8.18, 2.31, 28.84], [3.46, 3.43, 29.0], [5.59, 5.94, 39.51], [0.85, 4.9, 39.51], [7.87, 4.76, 39.04], [3.13, 6.08, 39.04], [5.1, 8.57, 38.65], [0.36, 7.32, 38.65], [7.32, 7.35, 38.81], [2.58, 8.55, 38.8], [8.19, 6.02, 36.92], [3.45, 4.82, 36.92], [0.95, 4.81, 36.83], [5.69, 6.03, 36.83], [7.64, 8.59, 36.33], [2.9, 7.3, 36.33], [0.41, 7.44, 36.14], [5.15, 8.45, 36.14], [1.29, 5.96, 34.52], [6.03, 4.88, 34.53], [3.53, 4.79, 34.37], [8.27, 6.04, 34.37], [0.76, 8.57, 33.9], [5.49, 7.33, 33.9], [2.99, 7.41, 33.78], [7.73, 8.48, 33.74], [3.88, 5.98, 32.13], [8.62, 4.89, 32.14], [6.12, 4.79, 31.96], [1.38, 6.07, 31.98], [3.32, 8.6, 31.52], [8.07, 7.3, 31.43], [5.56, 7.42, 31.31], [0.83, 8.51, 31.26], [6.44, 5.93, 29.61], [1.69, 4.95, 29.7], [8.67, 4.75, 29.69], [3.93, 6.07, 29.63], [5.97, 8.51, 28.93], [1.26, 7.45, 28.88], [8.26, 7.27, 28.78], [3.53, 8.56, 28.96]], "relaxed_positions_A": [[2.09, 5.65, 6.71], [1.82, 7.7, 6.87], [1.06, 3.77, 6.57], [4.85, 7.46, 8.29], [2.24, 2.26, 7.96], [2.21, 9.01, 7.83], [0.25, 4.17, 7.89], [0.85, 5.67, 8.2], [1.59, 0.41, 7.67], [3.81, 9.07, 7.95], [3.36, 4.26, 7.83], [0.95, 3.33, 9.14], [1.42, 8.57, 9.26], [0.12, 0.09, 9.21], [2.31, 5.0, 9.49], [3.62, 6.71, 9.67], [3.43, 1.7, 9.57], [0.03, 2.77, 10.91], [2.36, 7.91, 10.9], [2.75, 0.95, 10.87], [4.37, 5.99, 10.93], [3.67, 4.49, 10.91], [3.48, 9.59, 10.89], [1.13, 0.96, 10.86], [1.24, 5.96, 10.94], [3.43, 1.65, 12.21], [3.68, 6.71, 12.21], [2.37, 5.06, 12.39], [0.0, 0.0, 12.39], [1.31, 8.46, 12.58], [1.06, 3.4, 12.58], [4.7, 7.32, 13.88], [2.41, 2.26, 13.88], [2.02, 9.16, 13.88], [0.35, 4.11, 13.88], [1.05, 5.61, 13.88], [1.32, 0.55, 13.88], [3.64, 9.19, 13.88], [3.47, 4.13, 13.88], [1.06, 3.4, 15.18], [1.31, 8.46, 15.18], [0.0, 0.0, 15.36], [2.37, 5.06, 15.36], [3.68, 6.71, 15.55], [3.43, 1.65, 15.55], [0.04, 2.8, 16.85], [2.33, 7.85, 16.85], [2.72, 0.95, 16.85], [4.39, 6.01, 16.85], [3.69, 4.51, 16.85], [3.42, 9.57, 16.85], [1.1, 0.93, 16.85], [1.27, 5.98, 16.85], [3.43, 1.65, 18.15], [3.68, 6.71, 18.15], [2.37, 5.06, 18.34], [0.0, 0.0, 18.34], [1.31, 8.46, 18.52], [1.06, 3.4, 18.52], [4.7, 7.32, 19.82], [2.41, 2.26, 19.82], [2.02, 9.16, 19.82], [0.35, 4.11, 19.82], [1.05, 5.61, 19.82], [1.32, 0.55, 19.82], [3.64, 9.19, 19.82], [3.47, 4.13, 19.82], [1.06, 3.4, 21.12], [1.31, 8.46, 21.12], [0.0, 0.0, 21.31], [2.37, 5.06, 21.31], [3.68, 6.71, 21.49], [3.43, 1.65, 21.49], [0.03, 2.77, 22.75], [2.32, 7.89, 22.82], [2.73, 0.94, 22.79], [4.38, 6.0, 22.78], [3.68, 4.5, 22.78], [3.44, 9.57, 22.8], [1.12, 0.93, 22.82], [1.25, 5.98, 22.8], [3.45, 1.68, 24.07], [3.67, 6.67, 24.09], [2.34, 5.06, 24.26], [0.01, 0.02, 24.44], [1.29, 8.46, 24.47], [1.04, 3.4, 24.4], [4.79, 7.44, 25.6], [2.3, 2.19, 25.59], [2.05, 9.07, 25.83], [0.32, 4.02, 25.74], [0.98, 5.53, 25.81], [1.46, 0.47, 25.87], [3.64, 9.04, 25.72], [3.45, 4.13, 25.77], [1.07, 3.19, 26.93], [1.44, 8.01, 26.96], [2.3, 4.93, 27.22], [6.82, 5.65, 6.71], [6.56, 7.7, 6.87], [5.8, 3.77, 6.57], [0.11, 7.46, 8.29], [6.98, 2.26, 7.96], [6.95, 9.01, 7.83], [4.99, 4.17, 7.89], [5.59, 5.67, 8.2], [6.33, 0.41, 7.67], [8.55, 9.07, 7.95], [8.1, 4.26, 7.83], [5.69, 3.33, 9.14], [6.16, 8.57, 9.26], [4.86, 0.09, 9.21], [7.05, 5.0, 9.49], [8.36, 6.71, 9.67], [8.16, 1.7, 9.57], [4.77, 2.77, 10.91], [7.1, 7.91, 10.9], [7.49, 0.95, 10.87], [9.11, 5.99, 10.93], [8.41, 4.49, 10.91], [8.22, 9.59, 10.89], [5.87, 0.96, 10.86], [5.98, 5.96, 10.94], [8.17, 1.65, 12.21], [8.42, 6.71, 12.21], [7.11, 5.06, 12.39], [4.74, 0.0, 12.39], [6.05, 8.46, 12.58], [5.8, 3.4, 12.58], [9.44, 7.32, 13.88], [7.15, 2.26, 13.88], [6.76, 9.16, 13.88], [5.09, 4.11, 13.88], [5.79, 5.61, 13.88], [6.06, 0.55, 13.88], [8.38, 9.19, 13.88], [8.21, 4.13, 13.88], [5.8, 3.4, 15.18], [6.05, 8.46, 15.18], [4.74, 0.0, 15.36], [7.11, 5.06, 15.36], [8.42, 6.71, 15.55], [8.17, 1.65, 15.55], [4.78, 2.8, 16.85], [7.07, 7.85, 16.85], [7.46, 0.95, 16.85], [9.13, 6.01, 16.85], [8.43, 4.51, 16.85], [8.16, 9.57, 16.85], [5.84, 0.93, 16.85], [6.01, 5.98, 16.85], [8.17, 1.65, 18.15], [8.42, 6.71, 18.15], [7.11, 5.06, 18.34], [4.74, 0.0, 18.34], [6.05, 8.46, 18.52], [5.8, 3.4, 18.52], [9.44, 7.32, 19.82], [7.15, 2.26, 19.82], [6.76, 9.16, 19.82], [5.09, 4.11, 19.82], [5.79, 5.61, 19.82], [6.06, 0.55, 19.82], [8.38, 9.19, 19.82], [8.21, 4.13, 19.82], [5.8, 3.4, 21.12], [6.05, 8.46, 21.12], [4.74, 0.0, 21.31], [7.11, 5.06, 21.31], [8.42, 6.71, 21.49], [8.17, 1.65, 21.49], [4.78, 2.78, 22.77], [7.06, 7.9, 22.81], [7.47, 0.95, 22.81], [9.12, 5.99, 22.78], [8.41, 4.5, 22.78], [8.18, 9.58, 22.81], [5.86, 0.95, 22.81], [5.99, 5.99, 22.79], [8.2, 1.7, 24.08], [8.4, 6.67, 24.09], [7.08, 5.06, 24.24], [4.74, 0.04, 24.42], [6.06, 8.52, 24.47], [5.77, 3.47, 24.47], [9.49, 7.37, 25.62], [7.06, 2.3, 25.65], [6.8, 9.21, 25.8], [5.07, 4.17, 25.78], [5.75, 5.67, 25.79], [6.19, 0.6, 25.76], [8.39, 9.07, 25.76], [8.18, 4.11, 25.77], [5.85, 3.47, 27.03], [6.09, 8.35, 27.01], [7.15, 5.16, 27.19], [5.55, 0.89, 39.58], [0.81, 9.96, 39.58], [7.83, 9.83, 39.11], [3.09, 1.02, 39.11], [5.06, 3.52, 38.72], [0.32, 2.27, 38.72], [7.28, 2.3, 38.87], [2.54, 3.5, 38.87], [8.15, 0.97, 36.99], [3.41, 9.88, 36.99], [0.91, 9.87, 36.89], [5.65, 0.98, 36.89], [7.6, 3.54, 36.4], [2.86, 2.25, 36.4], [0.37, 2.39, 36.21], [5.11, 3.4, 36.21], [1.25, 0.91, 34.59], [5.99, 9.94, 34.6], [3.49, 9.85, 34.44], [8.23, 0.99, 34.44], [0.72, 3.52, 33.97], [5.45, 2.27, 33.97], [2.95, 2.36, 33.83], [7.69, 3.42, 33.82], [3.87, 0.92, 32.21], [8.61, 9.93, 32.17], [6.11, 9.86, 32.01], [1.36, 0.99, 32.01], [3.34, 3.56, 31.58], [8.08, 2.23, 31.52], [5.58, 2.32, 31.39], [0.82, 3.43, 31.39], [6.44, 0.9, 29.53], [1.71, 10.01, 29.53], [8.68, 9.82, 29.64], [3.94, 1.03, 29.71], [5.89, 3.49, 29.13], [1.15, 2.4, 28.99], [8.17, 2.31, 28.89], [3.45, 3.46, 29.05], [5.55, 5.95, 39.58], [0.81, 4.9, 39.58], [7.83, 4.77, 39.11], [3.09, 6.08, 39.11], [5.06, 8.58, 38.72], [0.32, 7.33, 38.72], [7.28, 7.36, 38.87], [2.54, 8.55, 38.87], [8.15, 6.02, 36.99], [3.41, 4.82, 36.99], [0.91, 4.81, 36.89], [5.65, 6.03, 36.89], [7.6, 8.6, 36.4], [2.86, 7.3, 36.4], [0.37, 7.45, 36.21], [5.11, 8.46, 36.21], [1.25, 5.97, 34.59], [5.99, 4.89, 34.6], [3.49, 4.79, 34.44], [8.23, 6.04, 34.44], [0.72, 8.58, 33.97], [5.45, 7.33, 33.97], [2.95, 7.42, 33.83], [7.69, 8.48, 33.8], [3.88, 5.99, 32.21], [8.61, 4.88, 32.22], [6.11, 4.79, 32.01], [1.37, 6.08, 32.03], [3.33, 8.62, 31.57], [8.08, 7.3, 31.5], [5.57, 7.43, 31.36], [0.83, 8.52, 31.32], [6.44, 5.97, 29.64], [1.69, 4.96, 29.72], [8.67, 4.75, 29.74], [3.94, 6.11, 29.7], [5.99, 8.54, 28.92], [1.28, 7.46, 28.87], [8.26, 7.28, 28.85], [3.54, 8.61, 29.0]], "largest_force_eV_per_A": 0.023}, "notes_on_the_results": {"warnings": ["Mg₂SiO₄'s bare levels, and so the dipole, are those of its partly filled plane, and may be far from a real surface's. So may the line-up, where the crystals hardly bond."]}, "run_times": ["structure search with the learned potential PET-MAD and D3 (276 atoms): 810 s on 16 vCPUs (AMD EPYC).", "r²SCAN+rVV10 potentials and edges of a bulk crystal in our DFT code (28 atoms): 7 s on 16 vCPUs (Intel Xeon).", "HSE06 band edges of a bulk crystal in our DFT code (28 atoms): 14 s on 16 vCPUs (Intel Xeon).", "r²SCAN+rVV10 relaxation of a slab in our DFT code, 3 runs (80 to 276 atoms): 95 to 715 s each on 16 vCPUs (Intel Xeon).", "r²SCAN+rVV10 single point of a slab in our DFT code (276 atoms): 384 s on 60 vCPUs (Intel Xeon).", "r²SCAN+rVV10 single point of a slab in our DFT code, 2 runs (80 to 196 atoms): 63 to 412 s each on 16 vCPUs (Intel Xeon)."]}